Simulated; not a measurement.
{"material": "Fm-3m VH₂(111) on F-43m GaAs(111)B", "family": "metals on semiconductors and insulators", "design": {"substrate": "GaAs", "film": "VH2", "fit": 1}, "method": "One abrupt interface between two stoichiometric slabs in vacuum, at 0 K, with the film strained to the substrate. Indices are on the axes of each space group's standard setting. Each crystal was relaxed beforehand in r²SCAN+rVV10 in VASP. The learned potential PET-MAD ranked its faces and endings, and with D3 chose the arrangement, and but for magnetic metals and some other magnets set the film's thinning and inner displacements and each slab's far face, which DFT holds as they are. r²SCAN+rVV10 in our DFT code (PAW, 480 eV, dipole correction) relaxed up to 6 Å on each side of the interface, and the same atoms of each slab alone, for up to three pairs of endings. The values are those of the pair with the highest work of separation less the cost of its two cuts, which is the potential's less what the bare slabs gain in DFT. Band edges are those of the unstrained bulk crystals in HSE06, plus any spin–orbit shift from r²SCAN in VASP, lined up by the atoms' potentials in each slab's middle, and followed to the interface along any field there.", "check_against_measurements": {"summary": "The barriers were compared with published measurements on 249 pairs, whatever face was measured and with a pair's two barriers related by its measured gap, and were 0.45 eV off for electrons and 0.53 for holes (root mean square), with the largest misses on wide gaps. Their differences between two substrates under one metal beat predicting none, though for electrons only narrowly without the gaps of over 5 eV, but those between two metals on one substrate didn't: they were 0.44 eV off against 0.38, though 70% of those measured at 0.2 eV or more had the right sign. The works were compared with those of 62 pairs, mostly from liquid drops on ceramics or glass and then raised by 28% (the median by which the solid metals' calculated surface energies exceed their liquids' measured surface tensions), and were 0.76 J/m² too high on average, most of all on nitrides, SiC and diamond, and their differences were worse than predicting none (1.04 against 0.54 J/m²). The dipole is unchecked. Where two metals' barriers were calculated to differ by 0.65 eV or more, the measured difference was typically a third of that, so a ranking of metals is the calculation's, and may not hold in real contacts. The 25 electron barriers that were calculated at 0.6 eV or less, with 1.5 eV or more for holes, were 0.5 eV too low on average. About a fifth of the library was added after this comparison: most of its magnets, ordered alloys and semimetals, every crystal of over 24 atoms, and those with Pr, Nd or a noble gas. Eleven electron barriers with those metals, seven of them Cr's, were then 0.77 eV off, or 0.43 without Cr on BN, which was 2.2 eV too low. Three more were stopped unfinished.", "properties": {"electron barrier": {"bar": "missed, with an error in a change of substrate of 0.63 eV, against a bar of 0.40 and 1.31 for predicting no change", "least_change_taken_as_resolved": "0.65 eV"}, "hole barrier": {"bar": "missed, with an error in a change of substrate of 0.80 eV, against a bar of 0.40 and 1.71 for predicting no change", "least_change_taken_as_resolved": "0.8 eV"}}, "failed": {"a barrier's change between two metals on one substrate": "an error of 0.44 eV, against a bar of 0.40 and 0.38 for predicting no change", "work of separation": "an error in a change of 1.04 J/m², against a bar of 0.45 and 0.54 for predicting no change"}}, "known_limit": "Against measurements of liquid metals on crystals with a gap, this method's works of separation did worse than predicting no change. They are those of ideal, clean faces, and can be many times the measured ones, above all on diamond, SiC and nitrides. Our DFT code often warns that a k-mesh, which is shifted off Γ, lacks the crystal's symmetry. For 107 bulk crystals with that warning, the HSE06 gaps were within 0.1 eV of VASP's. Its effect on the slabs is untested.", "warnings": ["VH₂ is taken to have no magnetic order, and so has no spin here, whether or not r²SCAN would give it a moment.", "Nothing tests how far the two crystals would react in time, or whether this interface could be grown. Other faces, endings or oxygen contents can give very different values."], "caution": "Some of these results are doubtful; see the notes after them.", "substrate": {"formula": "GaAs", "space_group": "F-43m", "lattice_lengths_A": [5.65, 5.65, 5.65], "face": "(111)B", "cells_in_the_ending": 4, "outer_planes_before_relaxing": "As₃, Ga₄ at 0.8 Å", "on_the_relaxed_bare_face": "each element's outermost atom lies at a depth of 0.0 Å for As and 1.1 Å for Ga", "hse06_gap_eV": 1.31, "r2scan_rvv10_gap_without_spin_orbit_coupling_eV": 1.02, "spin_orbit_coupling_included": true, "bare_ionisation_energy_eV": 5.85, "bare_electron_affinity_eV": 4.54}, "film": {"formula": "VH2", "space_group": "Fm-3m", "lattice_lengths_A": [4.182, 4.182, 4.182], "face": "(111)", "cells_in_the_ending": 1, "outer_planes_before_relaxing": "H, V at 0.6 Å, H at 1.2 Å, H at 2.4 Å", "on_the_relaxed_bare_face": "each element's outermost atom lies at a depth of 0.0 Å for H and 0.8 Å for V", "note": "The lattice lengths are the unstrained crystal's, and the bare levels the strained film's.", "bare_work_function_eV": 4.48}, "fit": "7 cells of VH₂(111) on 4 of GaAs(111)B, with [3-1-2] along [10-1], in 55.3 Å² and 140 atoms; the film is strained by +2.1% and +2.1% in the plane and −1.2% along its normal", "values": {"electron_barrier_eV": 1.1, "hole_barrier_eV": 0.21, "work_of_separation_J_per_m2": 1.06, "shortest_distance_across_A": 2.15, "interface_dipole_eV": -1.16}, "standard_errors": {}, "definitions": {"electron_barrier_eV": "The substrate's conduction edge less the Fermi level.", "hole_barrier_eV": "The Fermi level less the substrate's valence edge.", "work_of_separation_J_per_m2": "The energy to part the interface into two relaxed slabs, with the film still strained.", "shortest_distance_across_A": "The shortest distance between an atom of the substrate and one of the film.", "interface_dipole_eV": "How far joining raises the film's levels against the substrate's, from where a common vacuum level puts them."}, "search": ["the learned potential PET-MAD, with D3's dispersion, relaxed 32 placings of 2 pairs of endings, and has a work of separation of 1.10 J/m² for this one", "GaAs(111)B is made neutral by a partly filled outer plane, and ends, before relaxing and in 4 cells of its face, in As₃, Ga₄ at 0.8 Å", "VH₂ ends, before relaxing and in one cell of its face, in H, V at 0.6 Å, H at 1.2 Å, H at 2.4 Å"], "other_endings": ["in the same DFT with GaAs ending in Ga, As₄ at 2.4 Å, which ranks 0.03 J/m² behind: electron barrier 0.81 eV, hole barrier 0.50 eV, dipole +0.12 eV and work of separation 0.90 J/m², with a bare ionisation energy of 4.86 eV for GaAs and H–Ga nearest across (its joined cell's furthest atom, of Ga, moved 1.79 Å; less sure, for states deep in a bare slab's gap, a rearranged joined cell and a rearranged bare slab)"], "bonding": "shortest distance across 2.15 Å (H–Ga, the film's atom first); contacts within 1.17 times their covalent radii and 0.7 Å of both atoms' shortest: V–As 10.9 per nm² at 2.49–2.89 Å, V–Ga 5.4 per nm² at 2.91–3.20 Å", "structure": {"cell_A": [[7.99, 0.0, 0.0], [-3.995, 6.919, 0.0], [0.0, 0.0, 46.08]], "symbols": "As Ga Ga Ga Ga As As As As Ga Ga Ga Ga As As As As Ga Ga Ga Ga As As As As Ga Ga Ga Ga As As As As Ga Ga Ga Ga As As As As Ga Ga Ga Ga As As As As Ga Ga Ga Ga As As As H V H H V H H V H H V H H V H H V H H V H H V H H V H H V H H V H H V H H V H H V H H V H H V H H V H H V H H V H H V H H V H H V H H V H H V H H V H H V H H V H H V H", "substrate_atoms": 56, "positions_from_the_learned_potential_A": [[-2.0, 5.76, 7.1], [-3.78, 6.79, 8.67], [-2.0, 3.7, 8.66], [-0.22, 6.79, 8.67], [1.99, 3.46, 9.54], [-0.03, 4.62, 9.81], [1.99, 1.13, 9.81], [4.02, 4.62, 9.81], [5.98, 1.15, 9.19], [2.0, 1.17, 12.23], [0.01, 4.61, 12.23], [5.99, 1.16, 11.91], [3.98, 4.61, 12.23], [2.0, 5.77, 12.96], [3.99, 2.31, 12.96], [-2.0, 5.77, 12.96], [-0.0, 2.31, 12.96], [3.99, 2.31, 15.41], [2.0, 5.77, 15.41], [0.0, 2.31, 15.41], [-2.0, 5.77, 15.41], [0.0, 0.0, 16.23], [5.99, 3.46, 16.23], [3.99, 0.0, 16.23], [2.0, 3.46, 16.23], [5.99, 3.46, 18.67], [0.0, 0.0, 18.67], [2.0, 3.46, 18.67], [3.99, 0.0, 18.67], [2.0, 1.15, 19.49], [-0.0, 4.61, 19.49], [5.99, 1.15, 19.49], [3.99, 4.61, 19.49], [-0.0, 4.61, 21.94], [2.0, 1.15, 21.94], [3.99, 4.61, 21.94], [5.99, 1.15, 21.94], [3.99, 2.31, 22.75], [2.0, 5.77, 22.75], [0.0, 2.31, 22.75], [-2.0, 5.77, 22.75], [1.93, 5.69, 25.2], [3.94, 2.31, 25.27], [-1.98, 5.76, 25.15], [0.08, 2.32, 25.19], [-1.96, 3.47, 25.87], [3.98, 6.86, 25.86], [1.98, 3.48, 26.23], [-0.05, 6.88, 26.08], [3.87, 6.79, 28.24], [-1.37, 3.64, 28.2], [0.07, 6.88, 28.58], [1.08, 4.1, 28.75], [1.7, 1.21, 29.15], [4.54, 4.56, 29.18], [6.04, 1.34, 28.83], [2.06, 3.82, 38.98], [1.48, 5.46, 38.24], [0.34, 4.15, 37.75], [1.47, 5.47, 36.5], [0.33, 4.15, 35.92], [2.04, 3.82, 35.36], [0.32, 4.16, 34.12], [2.03, 3.83, 33.57], [1.47, 5.47, 32.99], [2.03, 3.85, 31.79], [1.4, 5.45, 31.17], [0.28, 4.12, 30.65], [-0.8, 2.83, 38.98], [-1.37, 4.48, 38.24], [5.48, 3.16, 37.75], [-1.38, 4.48, 36.5], [5.47, 3.16, 35.92], [-0.81, 2.83, 35.36], [5.46, 3.17, 34.12], [-0.81, 2.84, 33.56], [-1.38, 4.47, 32.97], [-0.78, 2.83, 31.77], [-1.43, 4.44, 31.16], [5.46, 3.08, 30.85], [1.48, 0.85, 38.98], [0.91, 2.5, 38.24], [-0.23, 1.18, 37.75], [0.9, 2.5, 36.5], [-0.24, 1.19, 35.92], [1.47, 0.86, 35.36], [-0.23, 1.18, 34.12], [1.47, 0.85, 33.54], [0.9, 2.51, 33.02], [1.49, 0.85, 31.78], [0.96, 2.52, 31.2], [-0.26, 1.24, 30.77], [4.34, 1.84, 38.98], [3.77, 3.49, 38.24], [2.62, 2.17, 37.75], [3.76, 3.49, 36.5], [2.61, 2.17, 35.92], [4.33, 1.84, 35.36], [2.6, 2.17, 34.12], [4.32, 1.84, 33.58], [3.75, 3.49, 33.09], [4.32, 1.85, 31.8], [3.77, 3.55, 31.29], [2.72, 2.27, 30.77], [2.63, 6.78, 38.98], [6.05, 1.51, 38.24], [4.91, 0.19, 37.75], [6.04, 1.51, 36.5], [4.9, 0.2, 35.92], [2.62, 6.79, 35.36], [4.9, 0.18, 34.12], [2.63, 6.77, 33.54], [6.04, 1.51, 33.11], [2.63, 6.74, 31.74], [6.04, 1.48, 31.28], [4.89, 0.21, 30.73], [4.91, 4.81, 38.98], [-3.65, 6.45, 38.24], [3.19, 5.13, 37.75], [-3.66, 6.46, 36.5], [3.18, 5.14, 35.92], [4.9, 4.81, 35.36], [3.19, 5.14, 34.12], [4.9, 4.83, 33.55], [-3.66, 6.46, 32.92], [4.91, 4.88, 31.8], [-3.63, 6.48, 31.04], [3.09, 5.18, 30.75], [-0.23, 5.79, 38.98], [3.2, 0.52, 38.24], [-1.94, 6.12, 37.75], [3.19, 0.53, 36.5], [-1.95, 6.13, 35.92], [-0.24, 5.8, 35.36], [-1.95, 6.13, 34.11], [-0.25, 5.8, 33.53], [3.19, 0.53, 32.99], [-0.29, 5.79, 31.75], [3.19, 0.54, 31.15], [-1.88, 6.11, 30.68]], "relaxed_positions_A": [[-2.0, 5.76, 7.1], [-3.78, 6.79, 8.67], [-2.0, 3.7, 8.66], [-0.22, 6.79, 8.67], [1.99, 3.46, 9.54], [-0.03, 4.62, 9.81], [1.99, 1.13, 9.81], [4.02, 4.62, 9.81], [5.98, 1.15, 9.19], [2.0, 1.17, 12.23], [0.01, 4.61, 12.23], [5.99, 1.16, 11.91], [3.98, 4.61, 12.23], [2.0, 5.77, 12.96], [3.99, 2.31, 12.96], [-2.0, 5.77, 12.96], [0.0, 2.31, 12.96], [3.99, 2.31, 15.41], [2.0, 5.77, 15.41], [0.0, 2.31, 15.41], [-2.0, 5.77, 15.41], [0.0, 0.0, 16.23], [5.99, 3.46, 16.23], [3.99, 0.0, 16.23], [2.0, 3.46, 16.23], [5.99, 3.46, 18.67], [0.0, 0.0, 18.67], [2.0, 3.46, 18.67], [3.99, 0.0, 18.67], [2.0, 1.15, 19.49], [0.0, 4.61, 19.49], [5.99, 1.15, 19.49], [3.99, 4.61, 19.49], [0.0, 4.61, 21.94], [2.0, 1.15, 21.94], [3.99, 4.61, 21.94], [5.99, 1.15, 21.94], [3.99, 2.31, 22.75], [2.0, 5.77, 22.75], [0.0, 2.31, 22.75], [-2.0, 5.77, 22.75], [1.93, 5.7, 25.2], [3.92, 2.27, 25.29], [-1.97, 5.73, 25.14], [0.06, 2.31, 25.19], [-1.99, 3.44, 25.87], [4.0, 6.85, 25.84], [1.97, 3.47, 26.23], [-0.05, 6.85, 26.12], [3.98, 6.75, 28.23], [-1.36, 3.53, 28.21], [0.2, 6.61, 28.65], [1.1, 3.93, 28.71], [1.79, 1.21, 29.14], [4.56, 4.52, 29.15], [6.1, 1.21, 28.86], [2.05, 3.86, 39.02], [1.48, 5.51, 38.29], [0.33, 4.19, 37.8], [1.47, 5.51, 36.54], [0.32, 4.2, 35.97], [2.04, 3.87, 35.41], [0.31, 4.2, 34.16], [2.02, 3.88, 33.59], [1.46, 5.51, 33.0], [2.04, 3.9, 31.8], [1.38, 5.48, 31.19], [0.23, 4.15, 30.67], [-0.81, 2.87, 39.02], [-1.38, 4.52, 38.29], [5.47, 3.2, 37.8], [-1.39, 4.53, 36.54], [5.46, 3.21, 35.97], [-0.82, 2.88, 35.41], [5.45, 3.22, 34.17], [-0.83, 2.88, 33.6], [-1.39, 4.52, 33.04], [-0.79, 2.86, 31.8], [-1.46, 4.48, 31.27], [5.46, 3.09, 30.76], [1.48, 0.9, 39.02], [0.9, 2.54, 38.29], [-0.24, 1.23, 37.8], [0.9, 2.55, 36.54], [-0.25, 1.23, 35.97], [1.47, 0.9, 35.41], [-0.24, 1.22, 34.16], [1.47, 0.9, 33.55], [0.89, 2.56, 33.03], [1.47, 0.91, 31.81], [0.96, 2.57, 31.24], [-0.27, 1.32, 30.7], [4.33, 1.89, 39.02], [3.76, 3.53, 38.29], [2.62, 2.21, 37.8], [3.75, 3.54, 36.54], [2.61, 2.22, 35.97], [4.32, 1.89, 35.41], [2.59, 2.22, 34.16], [4.31, 1.87, 33.62], [3.74, 3.54, 33.1], [4.32, 1.9, 31.83], [3.79, 3.6, 31.33], [2.74, 2.3, 30.79], [2.62, 6.83, 39.02], [6.04, 1.56, 38.29], [4.9, 0.24, 37.8], [6.03, 1.56, 36.54], [4.89, 0.24, 35.97], [2.61, 6.83, 35.41], [4.89, 0.22, 34.16], [2.61, 6.82, 33.57], [6.03, 1.55, 33.12], [2.61, 6.78, 31.74], [6.05, 1.52, 31.34], [4.87, 0.27, 30.79], [4.9, 4.85, 39.02], [-3.66, 6.5, 38.29], [3.19, 5.18, 37.8], [-3.67, 6.5, 36.54], [3.18, 5.19, 35.97], [4.89, 4.86, 35.41], [3.17, 5.19, 34.15], [4.89, 4.87, 33.58], [-3.67, 6.52, 32.95], [4.88, 4.95, 31.84], [-3.65, 6.53, 31.12], [3.09, 5.22, 30.72], [-0.24, 5.84, 39.02], [3.19, 0.57, 38.29], [-1.95, 6.17, 37.8], [3.18, 0.57, 36.54], [-1.96, 6.17, 35.97], [-0.25, 5.84, 35.41], [-1.96, 6.18, 34.15], [-0.24, 5.84, 33.58], [3.18, 0.56, 33.03], [-0.31, 5.82, 31.79], [3.18, 0.59, 31.23], [-1.9, 6.15, 30.67]], "largest_force_eV_per_A": 0.063}, "notes_on_the_results": {"warnings": ["Alone, the slab of GaAs has states deep in its gap, as a face that isn't fully reconstructed does. Its bare levels, the dipole and the work may therefore be far from a real surface's, and so may the line-up where the crystals hardly bond."]}, "run_times": ["structure search with the learned potential PET-MAD and D3 (140 atoms): 370 s on 16 vCPUs (AMD EPYC).", "r²SCAN+rVV10 potentials and edges of a bulk crystal in our DFT code (2 atoms): 9 s on 16 vCPUs (Intel Xeon).", "HSE06 band edges of a bulk crystal in our DFT code (2 atoms): 11 s on 16 vCPUs (Intel Xeon).", "r²SCAN+rVV10 relaxation of a slab in our DFT code, 5 runs (56 to 140 atoms): 46 to 568 s each on 16 vCPUs (AMD EPYC, Intel Xeon).", "r²SCAN+rVV10 single point of a slab in our DFT code, 5 runs (56 to 140 atoms): 67 to 895 s each on 16 vCPUs (AMD EPYC, Intel Xeon)."]}